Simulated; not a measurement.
{"series": "Paramagnetic pairs with Ca on a site of Zr in monoclinic ZrO₂, at the charge -2", "what_changes": "its partner (a small v is a vacancy)", "about": "These values are gathered from the members' own records, and the series may have further members that aren't given here. A pair of members is compared in the methods that have both. The methods disagree on it if two put it in opposite orders, each by more than any stated margin, and it's otherwise too close to tell if one is within that margin. Signs are counted likewise. A percentage is null where the mean size is within the margin. Agreement between methods doesn't show that they're right.", "quantities": [{"quantity": "the principal hyperfine coupling of ¹⁷O, for the shell and along the axis where it's largest in HSE06, in MHz", "methods_and_checks": ["These are calculated by DFT in VASP, in HSE06, a dielectric-dependent PBE0, r²SCAN and PBEsol, all at HSE06's static structure, with no spin–orbit coupling. Even in the hybrids, a small isotropic part can be off by tens of per cent or more for that reason, as each record's tests on radicals show. Each cell has one k-point. For the same spin density a coupling goes as 1/S. Against measured couplings, HSE06's median error in size was 7% for nuclei other than transition-metal guests' own, which passed our check, and 39% for those, which missed it: d³ and d⁵ ions were too small, and the d⁷ and d⁸ ions of Co, Ni and Cu too large."], "members": [{"member": "Cl_O, S = 1/2", "note": "on site 2 of O's 2 kinds (3 Zr at a mean 2.09 Å in the crystal); a small coupling of Zr is rough; the PAW file's error in its metal's a is large", "HSE06": 9.86, "DD-PBE0": 9.57, "r²SCAN": 4.66, "PBEsol": 8.58}, {"member": "Nb_Zr, S = 1/2", "note": "a small coupling of Zr is rough; the PAW file's error in its metal's a is large", "HSE06": 9.4, "DD-PBE0": 9.23, "r²SCAN": 5.44, "PBEsol": 9.15}, {"member": "Ta_Zr, S = 1/2", "note": "a small coupling of Zr is rough; the PAW file's error in its metal's a is large", "HSE06": 9.31, "DD-PBE0": 8.82, "r²SCAN": 5.51, "PBEsol": 7.11}], "agreement": {"margin": 1.0, "all methods": {"on_each_member's_sign": {"agree": 3, "disagree": 0}, "on_each_pair's_order": {"agree": 0, "disagree": 0, "too_close_to_tell": 3}}, "DD-PBE0 against HSE06": {"on_each_member's_sign": {"agree": 3, "disagree": 0}, "on_each_pair's_order": {"agree": 0, "disagree": 0, "too_close_to_tell": 3}, "mean_difference": -0.317, "mean_absolute_difference_as_percent_of_the_mean_size": 3.3, "mean_absolute_difference_in_changes_between_members_as_percent_of_their_mean_size": null}, "r²SCAN against HSE06": {"on_each_member's_sign": {"agree": 3, "disagree": 0}, "on_each_pair's_order": {"agree": 0, "disagree": 0, "too_close_to_tell": 3}, "mean_difference": -4.32, "mean_absolute_difference_as_percent_of_the_mean_size": 45.4, "mean_absolute_difference_in_changes_between_members_as_percent_of_their_mean_size": null}, "PBEsol against HSE06": {"on_each_member's_sign": {"agree": 3, "disagree": 0}, "on_each_pair's_order": {"agree": 0, "disagree": 0, "too_close_to_tell": 3}, "mean_difference": -1.24, "mean_absolute_difference_as_percent_of_the_mean_size": 13.1, "mean_absolute_difference_in_changes_between_members_as_percent_of_their_mean_size": null}}}, {"quantity": "the principal hyperfine coupling of ⁹¹Zr, for the shell and along the axis where it's largest in HSE06, in MHz", "methods_and_checks": ["These are calculated by DFT in VASP, in HSE06, a dielectric-dependent PBE0, r²SCAN and PBEsol, all at HSE06's static structure, with no spin–orbit coupling. Even in the hybrids, a small isotropic part can be off by tens of per cent or more for that reason, as each record's tests on radicals show. Each cell has one k-point. For the same spin density a coupling goes as 1/S. Against measured couplings, HSE06's median error in size was 7% for nuclei other than transition-metal guests' own, which passed our check, and 39% for those, which missed it: d³ and d⁵ ions were too small, and the d⁷ and d⁸ ions of Co, Ni and Cu too large."], "members": [{"member": "Cl_O, S = 1/2", "note": "on site 2 of O's 2 kinds (3 Zr at a mean 2.09 Å in the crystal); a small coupling of Zr is rough; the PAW file's error in its metal's a is large", "HSE06": 75.6, "DD-PBE0": 83.1, "r²SCAN": 61.3, "PBEsol": 46.0}, {"member": "Nb_Zr, S = 1/2", "note": "a small coupling of Zr is rough; the PAW file's error in its metal's a is large", "HSE06": -10.4, "DD-PBE0": -10.4, "r²SCAN": -8.91, "PBEsol": -12.4}, {"member": "Ta_Zr, S = 1/2", "note": "a small coupling of Zr is rough; the PAW file's error in its metal's a is large", "HSE06": -11.5, "DD-PBE0": -12.0, "r²SCAN": -9.68, "PBEsol": -13.2}], "agreement": {"margin": 1.0, "all methods": {"on_each_member's_sign": {"agree": 3, "disagree": 0}, "on_each_pair's_order": {"agree": 2, "disagree": 0, "too_close_to_tell": 1}}, "DD-PBE0 against HSE06": {"on_each_member's_sign": {"agree": 3, "disagree": 0}, "on_each_pair's_order": {"agree": 3, "disagree": 0}, "mean_difference": 2.33, "mean_absolute_difference_as_percent_of_the_mean_size": 8.2, "mean_absolute_difference_in_changes_between_members_as_percent_of_their_mean_size": 9.2}, "r²SCAN against HSE06": {"on_each_member's_sign": {"agree": 3, "disagree": 0}, "on_each_pair's_order": {"agree": 2, "disagree": 0, "too_close_to_tell": 1}, "mean_difference": -3.66, "mean_absolute_difference_as_percent_of_the_mean_size": 18.1, "mean_absolute_difference_in_changes_between_members_as_percent_of_their_mean_size": 18.5}, "PBEsol against HSE06": {"on_each_member's_sign": {"agree": 3, "disagree": 0}, "on_each_pair's_order": {"agree": 2, "disagree": 0, "too_close_to_tell": 1}, "mean_difference": -11.1, "mean_absolute_difference_as_percent_of_the_mean_size": 34.2, "mean_absolute_difference_in_changes_between_members_as_percent_of_their_mean_size": 32.0}}}]}